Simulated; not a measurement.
{"formula": "VTe3", "space_group": "P2_1/c", "property": "magnetic ground state among collinear orders", "method": {"name": "r²SCAN+rVV10", "program": "dft", "known_error": "On insulators without a U in our tests, it told rightly whether a magnet has a net moment or is an antiferromagnet in 124 of 135, missed measured ordered moments by 0.4 μB on average, and gave an order to 9 of 22 that really have none. Its competing phases and elements may have used any of our builds. Put on one zero, their energies agreed within 0.13 meV per atom in nine of ten, but about one magnetic run in fifty ended in another state."}, "notes": ["The moments are spins alone, and a site's is that within a sphere whose radius is about 0.4 of its atom's shortest bond.", "A label such as V1 counts that element's sites, in the structure's order.", "The values with spin–orbit coupling rest on a further run, with no atom moved and the spins started along c. All the others leave it out.", "Without a U, the gap in r²SCAN+rVV10 of a compound with moments on an open d shell can be several times too narrow."], "caution": "Some of these results are doubtful; see the notes after them.", "structure": {"cell": {"a": 7.992, "b": 11.118, "c": 11.647, "beta": 117.95}, "sites": [["V", "4e", 0.0014, 0, 0.1619], ["V", "4e", 0.0151, 0.2424, 0.5051], ["Te", "4e", 0.1938, 0.6197, 0.2289], ["Te", "4e", 0.1977, 0.6206, 0.8966], ["Te", "4e", 0.2485, 0.5897, 0.5797], ["Te", "4e", 0.2756, 0.1692, 0.9341], ["Te", "4e", 0.2757, 0.1715, 0.245], ["Te", "4e", 0.2818, 0.0572, 0.5902]], "relaxed_in": "r²SCAN+rVV10", "starting_structure": "a guess, made by putting other elements into another crystal's structure, and relaxing or resizing it with learned potentials"}, "values": {"magnetic_order": "antiferromagnetic", "kind_of_order_is_decided_in_this_method": true, "net_moment_μB_per_formula_unit": 0.0, "site_moments_μB": {"V1": [1.96, -1.96], "V2": [1.89, -1.89], "Te1": [0.09, -0.09, 0.0], "Te2": [0.08, -0.08, 0.0], "Te3": [0.12, -0.12], "Te4": [0.1, -0.1, 0.06, -0.06], "Te5": [0.1, -0.1, 0.06, -0.06], "Te6": [0.07, -0.07]}, "with_spin_orbit": {"sizes_of_spin_moments_μB": {"V": 1.93}}, "without_it_on_the_same_k_points": {"sizes_of_spin_moments_μB": {"V": 1.92}}, "list_of_orders": [{"order": "the ground state's order (spins opposed in none of the V1–V2 pairs at 3.43 Å, half at 4.77 Å and none of the V1–V1 pairs at 7.09 Å)", "energy_meV_per_magnetic_atom": -5.7}, {"order": "spins opposed in none of the V1–V2 pairs at 3.43 Å, none at 4.77 Å and all of the V1–V1 pairs at 7.09 Å", "energy_meV_per_magnetic_atom": -0.9}, {"order": "parallel spins", "energy_meV_per_magnetic_atom": 0}, {"order": "spins opposed in all of the V1–V2 pairs at 3.43 Å, none at 4.77 Å and all of the V1–V1 pairs at 7.09 Å", "energy_meV_per_magnetic_atom": 138}]}, "ground_state": {"method": "r²SCAN+rVV10", "program": "dft", "energy_above_hull_meV_per_atom": 55}, "notes_on_the_results": {"notes": ["By their coarse meshes of k-points, the list's energies can be several meV off.", "Spins are parallel out to 3.76 Å, and opposed in half of the V1–V2 pairs at 4.78 Å and in all of the V2–V2 pairs at 5.39 Å.", "This is the lowest state found from 55 collinear starts. The list's distances and energies, per V, are from rougher runs with fewer k-points, on the structure relaxed from parallel spins. With the two compared states relaxed and with the full k-points, this state lies 7.6 meV per V below parallel spins. The list leaves out further states, from +0.1 up. In the list, the state at +138 is a metal.", "In its magnetic order, a distortion shifts atoms by up to 0.01 Å, which is averaged out in the structure that is given."]}}